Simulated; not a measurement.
{"formula": "Fr2RbScF6", "space_group": "Fm-3m", "property": "electric field gradients and quadrupole couplings", "method": {"name": "r²SCAN", "program": "dft", "known_error": "In our tests on 74 crystals, 83 quadrupole couplings of various elements lay typically 10% from the measured ones, and within 25% four times in five, though small ones can be far off."}, "notes": ["The gradients are for atoms at rest. Vzz is the tensor's principal value of largest size.", "The values leave out spin–orbit coupling.", "The remaining notes are on the crystal's structure and ground state.", "Nearly all the compounds of Fr from which the hull is built are copies of like elements' compounds, so a missing competing phase is likelier than usual.", "The gap of a halide in r²SCAN is typically 25 to 35% too narrow, by our tests."], "structure": {"cell": {"a": 9.443}, "sites": [["Fr", "8c", 0.25, 0.25, 0.25], ["Rb", "4a", 0, 0, 0], ["Sc", "4b", 0.5, 0.5, 0.5], ["F", "24e", 0.2858, 0, 0]], "relaxed_in": "r²SCAN", "starting_structure": "a guess, made by putting other elements into another crystal's structure, with its cell estimated from like compounds, by learned potentials and a fit to DFT's volumes"}, "values": {"sites": {"Fr": {"Vzz_1e21_V_per_m2": 0.0}, "Rb": {"Vzz_1e21_V_per_m2": 0.0}, "Sc": {"Vzz_1e21_V_per_m2": 0.0}, "F": {"Vzz_1e21_V_per_m2": 1.53, "asymmetry": 0.0, "Vzz_axis": "along ⟨100⟩ (towards a neighbouring Sc)"}}}, "ground_state": {"method": "r²SCAN", "program": "dft", "energy_above_hull_meV_per_atom": 0, "magnetic_order": "none"}, "notes_on_the_results": {"notes": ["Among the atoms of F, Vzz lies along 3 different directions.", "By Löwdin's projections, F's p orbital along the axis of Vzz holds 1.88 electrons, and the two across it 1.92 each on average. These counts move charge from anions to cations, so they compare only between sites with like neighbours, and to about 0.03 electron. In our tests an imbalance of under 0.2 electron followed the gradient poorly."]}, "run_times": {"this_property": ["r²SCAN single point with electric field gradients (10 atoms, 6×6×6 k-mesh): 16 s on 4 vCPUs (Intel Xeon).", "r²SCAN single point (10 atoms, 6×6×6 k-mesh): 19 s on 4 vCPUs (Intel Xeon).", "Together these used 2.3 vCPU-minutes."]}}